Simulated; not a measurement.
{"title": "S dissolved in Ir, between its sites and at its vacancies", "series": ["Light impurities in Ir, at vacancies", "Light impurities in Ir, between the sites", "S in elemental metals, at vacancies", "S in elemental metals, between the sites"], "method": "Plane-wave PAW DFT in VASP 6.6.1, in a neutral periodic cell of the ideal crystal, of fixed size, with no spin–orbit coupling. The supercells have no spin, though PBEsol tested the guest's main structures for a moment. The learned potentials PET-OMat-S 1.0 and PET-MAD-S 1.6 proposed structures and shaped the optimiser's steps, and give none of the values. r²SCAN relaxed them with quicker settings: a coarse 2×2×2 k-mesh, a smearing of 0.2 eV, a cutoff of 400 eV, and softer PAW datasets, some with fewer semicore shells. Those also gave the guest's force constants, by central differences with the host held still. Its final energies are single points at 500 eV, with the recommended or harder datasets, on a 5×5×5 mesh in the coarse mesh's density (Harris's energy), extrapolated from a smearing of 0.1 eV to none. For those each structure was given any symmetry that it had within 0.1 Å, and stretched to those datasets' lattice, which was relaxed at 800 eV. r²SCAN+rVV10, PBEsol and RPBE gave single points at those structures on the coarse mesh, stretched to each one's own lattice (for r²SCAN+rVV10 only to first order, by the pressure), and take r²SCAN's correction for the mesh and its force constants. Each relaxed its own gases and elements.", "search": "Each potential relaxed the guest from starts all over the crystal and within 2.8 Å of each vacancy, and shook the lowest forms. r²SCAN screened the unlike low ones by single points, and relaxed the likeliest. A lower form can be missed, and the guest meets no other defect or guest. Twenty random cases were searched again, harder and from another seed but with the same potentials. They gave no lower interstitial, and one trap that was 0.04 eV lower. ", "definitions": "A solution energy is that of putting one guest atom in the crystal, in the lowest form found, and is positive where that costs energy. It's static unless it has the zero-point energies, of the guest and the gas alone. At a vacancy the guest may take the empty site or lie beside it, and the removed atom joins the host. A binding energy is that gained when an interstitial guest meets a vacancy that is already there. A solubility is the guests per host atom in equilibrium with 1 bar of each named gas, for an ideal gas and guests that don't meet. Above about −2 it only says how far the guest's activity must fall for the solution to be dilute, and any compound that the guest forms with the host would cap it. Values at a temperature count the guest's own harmonic vibrations and its equivalent places, but not the host's vibrations, expansion, melting or changes of phase, which can be worth a decade or two. A relaxation volume is the defect's swelling of the crystal at a fixed shape: the rise in the cell's pressure times its volume, over the bulk modulus for an even scaling of the perfect crystal. A free crystal's can differ much where the crystal is anisotropic or its atoms shift under pressure, and a small one even in sign. The strain energy is roughly what the even swelling would release, and hasn't been taken off.", "known_errors": "We found no sound measurement for this sort of guest and host, so these values are unchecked. In tests, a still finer mesh moved solution and binding energies by up to 0.07 eV (6%) in eight cases, harder datasets at 600 eV by up to 0.04 eV (1%) in six, and a self-consistent density moved five solution energies by up to 0.03 eV (1%). Seventeen metals' vacancies were within 3% of a second program's. The fine mesh's own correction can be 0.6 eV (20 to 60%), so the other methods, which borrow it, aren't wholly independent. The cell's size wasn't tested. Relaxation volumes come from the coarse mesh, and were up to 12% off for five interstitials, and probably about 20% for copper's vacancy, though one doubtful test gave 50%.", "doubts": ["Some of these results are doubtful; see the notes after them."], "host": {"name": "Ir", "structure": "face-centred cubic", "space_group": "Fm-3m (225)", "r²SCAN lattice constants, Å": [3.853, 3.853, 3.853], "r²SCAN bulk modulus, under a uniform stretch with no relaxation, GPa": 378, "supercell": "108 sites, about 12 Å or more from their images"}, "forms": {"as an interstitial": {"solution energy, eV": {"from S₂ gas": {"static": {"r²SCAN": 4.44, "r²SCAN+rVV10": 4.37, "PBEsol": 4.21, "RPBE": 4.33}, "with zero-point energies": {"r²SCAN": 4.51, "r²SCAN+rVV10": 4.44, "PBEsol": 4.28, "RPBE": 4.4}}, "from H₂S, leaving H₂": {"static": {"r²SCAN": 5.26, "r²SCAN+rVV10": 5.19, "PBEsol": 5.18, "RPBE": 5.1}, "with zero-point energies": {"r²SCAN": 5.21, "r²SCAN+rVV10": 5.14, "PBEsol": 5.14, "RPBE": 5.06}}}, "agreement": "r²SCAN, r²SCAN+rVV10, PBEsol and RPBE put the static solution energy from S₂ gas from 4.21 to 4.44 eV, a spread of 5% of r²SCAN's value.", "log₁₀ of the solubility in this form": {"under S₂": {"100 °C": {"r²SCAN": -66.0, "r²SCAN+rVV10": -65.1, "PBEsol": -63.0, "RPBE": -64.5}, "400 °C": {"r²SCAN": -39.0, "r²SCAN+rVV10": -38.5, "PBEsol": -37.3, "RPBE": -38.2}, "800 °C": {"r²SCAN": -26.5, "r²SCAN+rVV10": -26.2, "PBEsol": -25.4, "RPBE": -25.9}}, "under H₂S and H₂": {"100 °C": {"r²SCAN": -74.0, "r²SCAN+rVV10": -73.0, "PBEsol": -72.9, "RPBE": -71.8}, "400 °C": {"r²SCAN": -42.4, "r²SCAN+rVV10": -41.9, "PBEsol": -41.8, "RPBE": -41.2}, "800 °C": {"r²SCAN": -27.6, "r²SCAN+rVV10": -27.3, "PBEsol": -27.3, "RPBE": -26.9}}}, "r²SCAN's lowest form": {"form": "The guest lies 1.93 Å from the nearest site, which is one of Ir.", "guest's nearest atoms' distances, Å": {"Ir": [2.17, 2.17, 2.17, 2.17, 2.17, 2.17]}, "guest's Bader charge, e": -0.19, "guest's Bader volume, Å³": 9.4, "quanta of the guest's vibrations, meV": [61, 61, 61], "relaxation volume, Å³": 19.4, "strain energy of the fixed cell, eV": 0.29, "atoms around the guest (x y z from it, Å)": "Ir 0.00 0.00 -2.17; Ir 0.00 0.00 2.17; Ir -2.17 0.00 0.00; Ir 2.17 0.00 0.00; Ir 0.00 -2.17 0.00; Ir 0.00 2.17 0.00; Ir -1.95 -1.95 -1.95; Ir -1.95 1.95 -1.95; Ir 1.95 -1.95 -1.95; Ir 1.95 1.95 -1.95; Ir -1.95 -1.95 1.95; Ir -1.95 1.95 1.95; Ir 1.95 -1.95 1.95; Ir 1.95 1.95 1.95"}}, "at a vacancy": {"lone vacancy's formation energy, eV": {"r²SCAN": 1.64, "r²SCAN+rVV10": 1.8, "PBEsol": 1.82, "RPBE": 1.46}, "solution energy, with the making of the vacancy, eV": {"from S₂ gas": {"static": {"r²SCAN": 1.89, "r²SCAN+rVV10": 1.76, "PBEsol": 1.42, "RPBE": 1.92}, "with zero-point energies": {"r²SCAN": 1.91, "r²SCAN+rVV10": 1.78, "PBEsol": 1.45, "RPBE": 1.94}}, "from H₂S, leaving H₂": {"static": {"r²SCAN": 2.71, "r²SCAN+rVV10": 2.57, "PBEsol": 2.39, "RPBE": 2.69}, "with zero-point energies": {"r²SCAN": 2.62, "r²SCAN+rVV10": 2.48, "PBEsol": 2.3, "RPBE": 2.6}}}, "binding energy, eV": {"static": {"r²SCAN": 4.19, "r²SCAN+rVV10": 4.42, "PBEsol": 4.61, "RPBE": 3.87}, "with zero-point energies": {"r²SCAN": 4.23, "r²SCAN+rVV10": 4.47, "PBEsol": 4.66, "RPBE": 3.91}}, "agreement": "r²SCAN, r²SCAN+rVV10, PBEsol and RPBE put the static binding energy from 3.87 to 4.61 eV, a spread of 18% of r²SCAN's value.", "log₁₀ of the vacancies per host atom that would trap half of the guests": {"100 °C": {"r²SCAN": -58.4, "r²SCAN+rVV10": -61.6, "PBEsol": -64.2, "RPBE": -54.1}, "400 °C": {"r²SCAN": -33.1, "r²SCAN+rVV10": -34.9, "PBEsol": -36.3, "RPBE": -30.7}, "800 °C": {"r²SCAN": -21.4, "r²SCAN+rVV10": -22.5, "PBEsol": -23.4, "RPBE": -19.9}}, "log₁₀ of the solubility in this form, with vacancies in equilibrium": {"under S₂": {"100 °C": {"r²SCAN": -29.7, "r²SCAN+rVV10": -27.9, "PBEsol": -23.4, "RPBE": -30.1}, "400 °C": {"r²SCAN": -18.1, "r²SCAN+rVV10": -17.2, "PBEsol": -14.7, "RPBE": -18.4}, "800 °C": {"r²SCAN": -12.7, "r²SCAN+rVV10": -12.1, "PBEsol": -10.5, "RPBE": -12.9}}, "under H₂S and H₂": {"100 °C": {"r²SCAN": -37.6, "r²SCAN+rVV10": -35.8, "PBEsol": -33.3, "RPBE": -37.5}, "400 °C": {"r²SCAN": -21.5, "r²SCAN+rVV10": -20.5, "PBEsol": -19.1, "RPBE": -21.4}, "800 °C": {"r²SCAN": -13.9, "r²SCAN+rVV10": -13.3, "PBEsol": -12.4, "RPBE": -13.8}}}, "in r²SCAN": {"form": "The guest is on a site of Ir, 0.61 Å from its centre.", "guest's nearest atoms' distances, Å": {"Ir": [2.36, 2.36, 2.36, 2.36, 2.83, 2.83, 2.83, 2.83]}, "guest's Bader charge, e": -0.17, "guest's Bader volume, Å³": 12.5, "quanta of the guest's vibrations, meV": [26, 26, 36], "relaxation volume, Å³": 2.8, "strain energy of the fixed cell, eV": 0.01, "atoms around the guest (x y z from it, Å)": "Ir -1.33 -1.95 0.00; Ir -1.33 1.95 0.00; Ir -1.33 0.00 -1.95; Ir -1.33 0.00 1.95; Ir 0.64 -1.95 -1.95; Ir 0.64 1.95 -1.95; Ir 0.64 -1.95 1.95; Ir 0.64 1.95 1.95; Ir 2.54 -1.93 0.00; Ir 2.54 1.93 0.00; Ir 2.54 0.00 -1.93; Ir 2.54 0.00 1.93; Ir -3.28 0.00 0.00"}}}, "notes_on_the_results": {"doubts": ["The fixed cell holds 0.29 eV of strain with the lowest interstitial, and in a larger one its energy would probably be lower by half of that or more."]}, "run_times": ["a perfect crystal, relaxed in r²SCAN in VASP, 3 runs (1 atoms): 59 to 123 s each on 32 vCPUs (AMD EPYC, Intel Xeon).", "a perfect crystal, relaxed in PBEsol in VASP, 2 runs (1 atoms): 42 to 45 s each on 32 vCPUs (AMD EPYC).", "a perfect crystal, relaxed in RPBE in VASP, 2 runs (1 atoms): 52 to 57 s each on 32 vCPUs (AMD EPYC).", "a perfect crystal, relaxed in r²SCAN+rVV10 in VASP, 2 runs (1 atoms): 91 to 92 s each on 32 vCPUs (AMD EPYC).", "a reference gas, relaxed in r²SCAN in VASP, with its vibrations, 3 runs (2 to 3 atoms): 197 to 384 s each on 16 vCPUs (AMD EPYC).", "a reference gas, relaxed in PBEsol in VASP, with its vibrations, 3 runs (2 to 3 atoms): 159 to 232 s each on 16 vCPUs (AMD EPYC).", "a reference gas, relaxed in RPBE in VASP, with its vibrations, 3 runs (2 to 3 atoms): 90 to 222 s each on 16 vCPUs (AMD EPYC, Intel Xeon).", "a reference gas, relaxed in r²SCAN+rVV10 in VASP, with its vibrations, 3 runs (2 to 3 atoms): 550 to 1,131 s each on 16 vCPUs (AMD EPYC, Intel Xeon).", "single points in r²SCAN and r²SCAN+rVV10 in VASP, with Bader charges by critic2, and r²SCAN's levels on the fine mesh, 5 runs (107 to 109 atoms): 2,013 to 4,200 s each on 32 vCPUs (AMD EPYC, Intel Xeon).", "a PBEsol single point in VASP, on the coarse mesh, 5 runs (107 to 109 atoms): 671 to 900 s each on 16 vCPUs (AMD EPYC, Intel Xeon).", "a RPBE single point in VASP, on the coarse mesh, 5 runs (107 to 109 atoms): 724 to 1,398 s each on 16 vCPUs (AMD EPYC, Intel Xeon).", "a search for forms and paths with the learned potential PET-OMat-S 1.0, which only proposes structures (109 atoms): 215 s on 8 vCPUs (Intel Xeon).", "a search for forms and paths with the learned potential PET-MAD-S 1.6, which only proposes structures (109 atoms): 835 s on 8 vCPUs (AMD EPYC).", "the choice of the next runs, with any further paths from the learned potential PET-OMat-S 1.0, 3 runs: 2 to 3 s each on 4 vCPUs (AMD EPYC, Intel Xeon).", "a r²SCAN single point in VASP, to screen a proposed structure, 5 runs (108 to 109 atoms): 747 to 997 s each on 16 vCPUs (AMD EPYC, Intel Xeon).", "a r²SCAN relaxation in VASP, with the guest's force constants, 3 runs (108 to 109 atoms): 2,837 to 5,787 s each on 32 vCPUs (AMD EPYC, Intel Xeon).", "a r²SCAN search for a saddle in VASP, with the guest's force constants and a descent to its ends (109 atoms): 6,001 s on 32 vCPUs (Intel Xeon).", "PBEsol single points in VASP, with and without spin, 3 runs (108 to 109 atoms): 2,455 to 2,805 s each on 16 vCPUs (AMD EPYC).", "a search for single sites' forms with the learned potential PET-MAD-S 1.6, which only proposes structures (107 atoms): 290 s on 4 vCPUs (AMD EPYC).", "a search for single sites' forms with the learned potential PET-OMat-S 1.0, which only proposes structures (107 atoms): 127 s on 4 vCPUs (AMD EPYC).", "a r²SCAN relaxation in VASP (107 atoms): 1,349 s on 32 vCPUs (AMD EPYC).", "a search for the guest's forms at a vacancy with the learned potential PET-OMat-S 1.0, which only proposes structures (108 atoms): 134 s on 8 vCPUs (AMD EPYC).", "a search for the guest's forms at a vacancy with the learned potential PET-MAD-S 1.6, which only proposes structures (108 atoms): 371 s on 8 vCPUs (AMD EPYC)."]}